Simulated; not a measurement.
{"formula": "Fr2PdSe2", "space_group": "Immm", "property": "relaxed structure and formation energy", "method": {"name": "r²SCAN+rVV10", "program": "dft", "known_error": "On compounds with a large volume per atom in our tests, it missed measured formation enthalpies by 0.06 eV per atom and volumes by 1.7% on average."}, "notes": ["A learned potential took the relaxation's first steps, and DFT finished it. No distortion of lower symmetry was looked for, except any that an order of spins or orbitals brings, so the crystal may be unstable against one.", "The values with spin–orbit coupling rest on a further run, with no atom moved. All the others leave it out.", "The hull is built from a list of measured and predicted phases of these elements, in the same method. Most of those were relaxed by a learned potential and then loosely by DFT, which in a few left the potential's cell as it was.", "Nearly all the compounds of Fr from which the hull is built are copies of like elements' compounds, so a missing competing phase is likelier than usual.", "Francium has no stable isotope, so this crystal is radioactive."], "caution": "Some of these results are doubtful; see the notes after them.", "structure": {"cell": {"a": 3.876, "b": 7.852, "c": 10.862}, "sites": [["Fr", "4i", 0, 0, 0.3067], ["Pd", "2b", 0, 0.5, 0.5], ["Se", "4g", 0, 0.204, 0]], "relaxed_in": "r²SCAN+rVV10", "before_relaxation": {"source": "a guess, made by putting other elements into another crystal's structure, with its cell estimated from like compounds, by learned potentials and a fit to DFT's volumes", "space_group": "Immm", "cell": {"a": 3.916, "b": 8.052, "c": 10.844}, "sites": [["Fr", "4i", 0, 0, 0.306], ["Pd", "2b", 0, 0.5, 0.5], ["Se", "4g", 0, 0.2045, 0]]}}, "values": {"formation_energy_eV_per_atom": -1.013, "energy_above_hull_meV_per_atom": 0, "band_gap_eV": 0.99, "gap_is_direct": false, "least_direct_gap_eV": 1.53, "density_g_per_cm3": 7.14, "volume_Å3_per_atom": 33.06, "magnetic_order": "none", "formation_energy_with_spin_orbit_eV_per_atom": -1.017, "band_gap_with_spin_orbit_eV": 0.97, "least_direct_gap_with_spin_orbit_eV": 1.52, "dimensions_of_bonding": 3, "is_polar": false, "nearest_neighbours_Å": {"Pd–Se": 2.51, "Fr–Se": 3.68}, "neighbours": {"Fr": "6 Se (4 at 3.68 and 2 at 3.70 Å)", "Pd": "4 Se at 2.51 Å [PdSe₄ square, angles 79 to 101°]", "Se": "2 Pd at 2.51 Å (101° apart) and 6 Fr (4 at 3.68 and 2 at 3.70 Å)"}, "shortest_distances_of_other_pairs_Å": {"Fr–Pd": 3.85, "Fr–Fr": 3.88, "Pd–Pd": 3.88}, "lowest_mixture_of_other_formulas": [{"formula": "Fr2Pd3Se4", "space_group": "Fddd", "share_of_atoms": 0.6, "formation_energy_eV_per_atom": -0.831, "structure_is_by_analogy": true}, {"formula": "Fr2Se", "space_group": "Pnma", "share_of_atoms": 0.4, "formation_energy_eV_per_atom": -1.234, "structure_is_by_analogy": true}], "energy_above_that_mixture_meV_per_atom": -21}, "notes_on_the_results": {"notes": ["Through its 4 Se, Pd shares edges with 2 Pd. That count leaves out Fr.", "The formation energy is relative to bcc Fr (a calculated form, as the solid has never been made), fcc Pd (ferromagnetic in r²SCAN+rVV10, unlike the real metal; the moments lower that metal by about 10 meV per Pd atom) and trigonal Se.", "Another structure of this formula, one built by analogy with a form of Na₂PdSe₂, in space group Cmc2_1, lies 35 meV per atom above the crystal.", "The relaxed crystal is itself among the listed phases, one built by analogy with a form of Rb₂PdSe₂.", "No moments survive from a start with parallel spins.", "The band gap is indirect, from Γ to a point near k = (0.28, 0.51, 0.02). The least direct gap lies at the zone-boundary point k = (0.5, 0.5, 0.5). Here k is in the reciprocal axes of the conventional cell.", "At its size, the gap in r²SCAN+rVV10 is typically 20 to 40% too narrow, by our tests, and can be under half the real one."]}, "run_times": {"relaxation_and_ground_state": ["The learned potential PET-MAD, first guess at the structure, which DFT may not use (5 atoms): 12 s on 4 vCPUs (AMD EPYC).", "r²SCAN+rVV10 single point, 3 runs (5 atoms): from 26 s (45 k-points) to 49 s (72 k-points, spin-polarised) on 4 vCPUs (Intel Xeon), summing to 1.9 min.", "r²SCAN+rVV10 relaxation (5 atoms, 72 k-points, 6 steps): 1.9 min on 4 vCPUs (Intel Xeon).", "r²SCAN+rVV10 single point with band energies, 3 runs (5 atoms, 72 k-points): from 29 s (bands at 37 k-points) to 38 s (bands at 84 k-points) on 4 vCPUs (Intel Xeon), summing to 97 s.", "r²SCAN+rVV10+SOC single point with band energies (5 atoms, 45 k-points, bands at 12 k-points): 1.7 min on 4 vCPUs (Intel Xeon).", "Together these used 30 vCPU-minutes."]}}